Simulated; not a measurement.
{"series": "Selective deposition: RuO₄ [ruthenium tetroxide] on a layer of pyridine on each surface", "what_changes": "the surface", "about": "These values are gathered from the members' own records, and the series may have further members that aren't given here. A pair of members is compared in the methods that have both. The methods disagree on it if two put it in opposite orders, each by more than any stated margin, and it's otherwise too close to tell if one is within that margin. Signs are counted likewise. A percentage is null where the mean size is within the margin. Agreement between methods doesn't show that they're right.", "quantities": [{"quantity": "the whole precursor's adsorption energy on the full layer, in eV", "methods_and_checks": ["Plane-wave PAW DFT on slabs in the DFT code. Learned potentials proposed the structures, r²SCAN+rVV10 converged them, and any other method is a single point on those. Energies have no zero-point terms. Each member has the fastest of its searched reactions, by transition-state theory at 250 °C and 10 Pa, so the sort can change along the series. A product can fall back until its by-product leaves, or until a further step uses it up, which is assumed to take a second. An H atom that splits off an arriving molecule on a metal is assumed not to return. The layer is one packing in a small periodic cell, on an ideal slab, and a missing molecule repeats in every cell. A real layer has a range of gaps, and boundaries and dirt, and can spread aside to make room. A co-reactant can also change it, as by hydrolysing a silane's remaining ligands. So these numbers don't say whether a real film grows. No barrier in a layer has been checked against a measurement. Forty cases on layers were searched again, from another seed and with twice the effort. In r²SCAN+rVV10, 76 bound states moved by 0.06 eV on average (5% of the binding), and three were lower by 0.2 to 0.9 eV. 126 reactions' tops moved by 0.15 eV (13% of their mean distance from the gas's level): 12 were lower by 0.2 to 1.3 eV, and 14 higher by 0.2 to 1.0. So the fastest rate at 250 °C moved over a hundredfold on 17 of 75 faces. Both searches share their potentials and their rules for sites, and can miss the same path. These are calculated steps on ideal slabs, and no forecast of whether or where a film grows, even where the methods agree. A rule that we built on such steps called 22 of 50 published cases of selective deposition rightly (44%), where always saying “no selectivity” gets 25."], "members": [{"member": "bare Cu(111)", "r²SCAN+rVV10": -2.71, "rev-vdW-DF2": -1.63, "optB88-vdW": -1.85}, {"member": "bare TiN(100)", "note": "It's held by a transfer of charge, with no bond, and so this depends on its coverage.", "r²SCAN+rVV10": -1.81, "rev-vdW-DF2": -1.37, "optB88-vdW": -1.63}]}, {"quantity": "the energy of the fastest reaction's top on the full layer, from the reactants, in eV", "methods_and_checks": ["Plane-wave PAW DFT on slabs in the DFT code. Learned potentials proposed the structures, r²SCAN+rVV10 converged them, and any other method is a single point on those. Energies have no zero-point terms. Each member has the fastest of its searched reactions, by transition-state theory at 250 °C and 10 Pa, so the sort can change along the series. A product can fall back until its by-product leaves, or until a further step uses it up, which is assumed to take a second. An H atom that splits off an arriving molecule on a metal is assumed not to return. The layer is one packing in a small periodic cell, on an ideal slab, and a missing molecule repeats in every cell. A real layer has a range of gaps, and boundaries and dirt, and can spread aside to make room. A co-reactant can also change it, as by hydrolysing a silane's remaining ligands. So these numbers don't say whether a real film grows. No barrier in a layer has been checked against a measurement. Forty cases on layers were searched again, from another seed and with twice the effort. In r²SCAN+rVV10, 76 bound states moved by 0.06 eV on average (5% of the binding), and three were lower by 0.2 to 0.9 eV. 126 reactions' tops moved by 0.15 eV (13% of their mean distance from the gas's level): 12 were lower by 0.2 to 1.3 eV, and 14 higher by 0.2 to 1.0. So the fastest rate at 250 °C moved over a hundredfold on 17 of 75 faces. Both searches share their potentials and their rules for sites, and can miss the same path. These are calculated steps on ideal slabs, and no forecast of whether or where a film grows, even where the methods agree. A rule that we built on such steps called 22 of 50 published cases of selective deposition rightly (44%), where always saying “no selectivity” gets 25."], "members": [{"member": "bare Cu(111)", "note": "[C₅H₃N]H* + RuO₄ → [C₅H₃N]ORuO₂(OH)*, where the inhibitor's group is in square brackets.", "r²SCAN+rVV10": -0.9, "rev-vdW-DF2": -0.62, "optB88-vdW": -0.77}, {"member": "bare TiN(100)", "note": "RuO₄ → RuO₃* + O*. Its top is a constrained structure, and no saddle. Somewhere on its path other bonds changed too, or an inhibitor was pushed up.", "r²SCAN+rVV10": -4.55, "rev-vdW-DF2": -3.41, "optB88-vdW": -3.83}]}, {"quantity": "the whole precursor's adsorption energy on the layer with one molecule missing, in eV", "methods_and_checks": ["Plane-wave PAW DFT on slabs in the DFT code. Learned potentials proposed the structures, r²SCAN+rVV10 converged them, and any other method is a single point on those. Energies have no zero-point terms. Each member has the fastest of its searched reactions, by transition-state theory at 250 °C and 10 Pa, so the sort can change along the series. A product can fall back until its by-product leaves, or until a further step uses it up, which is assumed to take a second. An H atom that splits off an arriving molecule on a metal is assumed not to return. The layer is one packing in a small periodic cell, on an ideal slab, and a missing molecule repeats in every cell. A real layer has a range of gaps, and boundaries and dirt, and can spread aside to make room. A co-reactant can also change it, as by hydrolysing a silane's remaining ligands. So these numbers don't say whether a real film grows. No barrier in a layer has been checked against a measurement. Forty cases on layers were searched again, from another seed and with twice the effort. In r²SCAN+rVV10, 76 bound states moved by 0.06 eV on average (5% of the binding), and three were lower by 0.2 to 0.9 eV. 126 reactions' tops moved by 0.15 eV (13% of their mean distance from the gas's level): 12 were lower by 0.2 to 1.3 eV, and 14 higher by 0.2 to 1.0. So the fastest rate at 250 °C moved over a hundredfold on 17 of 75 faces. Both searches share their potentials and their rules for sites, and can miss the same path. These are calculated steps on ideal slabs, and no forecast of whether or where a film grows, even where the methods agree. A rule that we built on such steps called 22 of 50 published cases of selective deposition rightly (44%), where always saying “no selectivity” gets 25."], "members": [{"member": "bare Cu(111)", "r²SCAN+rVV10": -3.63, "rev-vdW-DF2": -2.67, "optB88-vdW": -2.9}, {"member": "bare TiN(100)", "r²SCAN+rVV10": -5.69, "rev-vdW-DF2": -4.6, "optB88-vdW": -5.03}]}, {"quantity": "the energy of the fastest reaction's top on the layer with one molecule missing, from the reactants, in eV", "methods_and_checks": ["Plane-wave PAW DFT on slabs in the DFT code. Learned potentials proposed the structures, r²SCAN+rVV10 converged them, and any other method is a single point on those. Energies have no zero-point terms. Each member has the fastest of its searched reactions, by transition-state theory at 250 °C and 10 Pa, so the sort can change along the series. A product can fall back until its by-product leaves, or until a further step uses it up, which is assumed to take a second. An H atom that splits off an arriving molecule on a metal is assumed not to return. The layer is one packing in a small periodic cell, on an ideal slab, and a missing molecule repeats in every cell. A real layer has a range of gaps, and boundaries and dirt, and can spread aside to make room. A co-reactant can also change it, as by hydrolysing a silane's remaining ligands. So these numbers don't say whether a real film grows. No barrier in a layer has been checked against a measurement. Forty cases on layers were searched again, from another seed and with twice the effort. In r²SCAN+rVV10, 76 bound states moved by 0.06 eV on average (5% of the binding), and three were lower by 0.2 to 0.9 eV. 126 reactions' tops moved by 0.15 eV (13% of their mean distance from the gas's level): 12 were lower by 0.2 to 1.3 eV, and 14 higher by 0.2 to 1.0. So the fastest rate at 250 °C moved over a hundredfold on 17 of 75 faces. Both searches share their potentials and their rules for sites, and can miss the same path. These are calculated steps on ideal slabs, and no forecast of whether or where a film grows, even where the methods agree. A rule that we built on such steps called 22 of 50 published cases of selective deposition rightly (44%), where always saying “no selectivity” gets 25."], "members": [{"member": "bare Cu(111)", "note": "RuO₄ → RuO₃* + O*.", "r²SCAN+rVV10": -3.29, "rev-vdW-DF2": -2.2, "optB88-vdW": -2.39}, {"member": "bare TiN(100)", "note": "RuO₄ → RuO₃* + O*.", "r²SCAN+rVV10": -5.36, "rev-vdW-DF2": -4.2, "optB88-vdW": -4.67}]}]}